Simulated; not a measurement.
{"property": "how strain changes a point defect's energies", "host": "bixbyite In2O3", "formula": "In2O3", "defect": "Zr on a site of In paired with an interstitial F", "symbol": "Zr_In–F_i", "method": "Plane-wave PAW DFT, in a supercell of 160 sites with one k-point away from Γ, Gaussian smearing of 0.01 eV and no symmetry, at 0 K and without vibrations, dispersion or spin–orbit coupling. Each charge starts from its own lowest site, structure and spin, which a search of many sites, rebonded shapes and random moves had found in r²SCAN and HSE06, without strain and with an older build. HSE06 relaxed the atoms to 0.005 eV/Å without strain, and to 0.01 at each strain of the series. DD-r²SCAN and r²SCAN each moved the atoms again, without strain. Each method has its own lattice and elastic constants, and its cutoff's middle is 510 eV in HSE06, 570 eV in DD-r²SCAN and 570 eV in r²SCAN. DD-r²SCAN is a dielectric-dependent global hybrid on r²SCAN, whose 23.2% of exact exchange is the inverse of r²SCAN's optical permittivity. Each relaxed cell was searched for lower electronic states. A strained one starts from the unstrained structure and magnetic order, so another form may come lower under strain. Dipoles come from the stress less the perfect supercell's, averaged over the defect's own symmetry.", "known_error": "Against measurements, and as a share of their mean size, HSE06 missed the volumes of 12 dopants in Si, Ge, GaAs and diamond by 20% on average, the pressure shifts of 16 levels in Si, Ge, GaAs and InP by 19%, and the traceless dipoles of 6 defects in Si and diamond by 26%, with every clear sign right. Most of those levels' shifts are largely the band's own. No other host was checked, and so no oxide or nitride.", "definitions": "Strain and stress are positive in tension. The conventional cell's a lies along x and its b in the plane of x and y, and tensors are listed as xx, yy, zz, yz, xz and xy. The elastic dipole is minus the formation energy's slope in the strain, with the atoms' chemical potentials fixed. The relaxation volume is that energy's slope in the pressure, where 1 Å³ is 6.24 meV/GPa. It's the crystal's change of volume at a fixed number of sites. An atom's listed neighbours are only its nearest, and may leave out bonds that are over about a tenth longer. Under biaxial strain the crystal is a film on the named plane with a free face, and under uniaxial stress a bar along the named direction with free sides, both by linear elasticity. Slopes are for the printed orientation under each equivalent plane or direction. The series takes at each sign the one that lowers the energy most, as if the defect could turn. The values hold only for the printed form and its copies under the host's symmetry. Any form on an unlike site or along an unlike bond wasn't strained, though it can lie close in energy and have slopes of the other sign.", "notes": ["By the search it can also take the charge +1, at which it wasn't strained."], "host_crystal": {"space_group": "Ia-3", "a_b_c_Å": {"HSE06": [10.139, 10.139, 10.139], "DD-r²SCAN": [10.079, 10.079, 10.079], "r²SCAN": [10.157, 10.157, 10.157]}, "volume_per_atom_Å3": {"HSE06": 13.03, "DD-r²SCAN": 12.8, "r²SCAN": 13.1}, "bulk_modulus_GPa": {"HSE06": 171, "DD-r²SCAN": 186, "r²SCAN": 169}, "elastic_constants_in_HSE06_GPa": {"C11": 260, "C12": 127, "C44": 67}, "band_gap_eV": {"HSE06": 2.64, "DD-r²SCAN": 3.67, "r²SCAN": 1.67}, "gap_under_pressure_meV_per_GPa": {"HSE06": 37.1, "DD-r²SCAN": 35.6, "r²SCAN": 33.7}}, "states": [{"charge": 0, "net_spin_μB": 0, "structure_in_HSE06": {"point_group_within_0.1_Å": "1", "in_words": "One Zr has 6 O at 2.06 to 2.21 Å and 1 F at 2.11 Å, and lies on a site of In, which in the perfect crystal has 6 neighbours at a mean 2.19 Å. One F lies between the sites, with 1 Zr at 2.11 Å, 2 In at 2.21 to 2.27 Å and 3 O at 2.37 to 2.42 Å. The host's other largest moves are O by 0.40 Å.", "nearest_atoms_Å": ["F 0.40 0.74 0.64", "Zr -0.40 -0.74 -0.64", "O -1.82 -0.13 0.72", "O 0.61 -1.82 0.85", "O 1.14 0.47 -1.59", "O -1.60 0.60 -1.88", "O -1.95 -2.11 -1.40", "O 0.71 -2.21 -1.85", "In -0.75 1.75 2.23", "In 2.02 2.04 -0.28", "O 0.72 3.03 1.35"]}, "Bader_charges_and_volumes_in_HSE06": "Zr +2.75 e and 9.8 Å³; F -0.81 e and 10.2 Å³; the perfect host's In +1.97 e and 12.1 Å³; the perfect host's O -1.32 e and 13.6 Å³", "elastic_dipole_eV": {"HSE06": [5.7, 5.5, 6.0, 1.7, -1.5, 1.5], "DD-r²SCAN": [6.2, 5.9, 6.4, 1.5, -1.6, 1.4], "r²SCAN": [5.5, 5.2, 5.7, 1.4, -1.5, 1.3]}, "relaxation_volume_Å3": {"HSE06": 5.4, "DD-r²SCAN": 5.3, "r²SCAN": 5.2}, "slopes_of_the_formation_energy": {"meV_per_%_of_biaxial_strain": {"(0 0 1)": {"HSE06": -54, "DD-r²SCAN": -57, "r²SCAN": -50}, "(0 1 0)": {"HSE06": -63, "DD-r²SCAN": -66, "r²SCAN": -59}, "(1 0 0)": {"HSE06": -59, "DD-r²SCAN": -60, "r²SCAN": -55}}, "meV_per_%_of_strain_under_uniaxial_stress": {"[1 1 0]": {"HSE06": -38, "DD-r²SCAN": -38, "r²SCAN": -34}, "[1 -1 0], [0 1 -1]": {"HSE06": 2, "DD-r²SCAN": -1, "r²SCAN": 0}, "[1 0 -1], [0 1 1]": {"HSE06": -41, "DD-r²SCAN": -42, "r²SCAN": -39}, "[1 0 1]": {"HSE06": -2, "DD-r²SCAN": -1, "r²SCAN": -1}}}}], "agreement_of_the_methods": "Each of the defect's volumes and slopes has 3 methods. Of the 6 that aren't close to zero, they agree on every sign, and their range is a median 9% of the largest size.", "series_in_HSE06": {"hydrostatic_pressure": {"volume_change_%": [-1.5, 0.0, 1.5], "pressure_GPa": [2.66, 0.0, -2.47], "band_gap_eV": [2.734, 2.637, 2.543], "charge_0": {"change_in_formation_energy_meV": [88, 0, -85], "mean_distance_from_Zr_to_its_6_nearest_O_Å": [2.146, 2.154, 2.162], "mean_distance_from_F_to_its_1_nearest_Zr_Å": [2.108, 2.113, 2.119]}}, "biaxial_strain_on_(0 0 1)_unless_another_is_named": {"strain_%": [-2.0, -1.0, 0.0, 1.0, 2.0], "stress_GPa": [-5.54, -2.7, 0.0, 2.56, 4.99], "volume_change_per_unit_strain": 1.02, "band_gap_eV": [2.72, 2.685, 2.637, 2.558, 2.467], "charge_0": {"plane": ["(0 0 1)", "(0 0 1)", null, "(0 1 0)", "(0 1 0)"], "change_in_formation_energy_meV": [137, 61, 0, -57, -104], "mean_distance_from_Zr_to_its_6_nearest_O_Å": [2.142, 2.148, 2.154, 2.16, 2.165], "mean_distance_from_F_to_its_1_nearest_Zr_Å": [2.104, 2.11, 2.113, 2.109, 2.104]}}, "uniaxial_stress_along_[1 1 0]_unless_another_is_named": {"strain_%": [-1.0, 0.0, 1.0], "stress_GPa": [-1.81, 0.0, 1.74], "volume_change_per_unit_strain": 0.35, "band_gap_eV": [2.654, 2.637, 2.612], "charge_0": {"direction": ["[1 -1 0]", null, "[0 1 1]"], "change_in_formation_energy_meV": [-2, 0, -42], "mean_distance_from_Zr_to_its_6_nearest_O_Å": [2.151, 2.154, 2.154], "mean_distance_from_F_to_its_1_nearest_Zr_Å": [2.115, 2.113, 2.127]}}}, "run_times": ["HSE06 relaxation and search for lower states of the perfect supercell, in the DFT code (160 atoms): 33 s on one H200.", "HSE06 relaxation and search for lower states, in the DFT code (161 atoms): 40 s on one H100.", "HSE06 relaxations and searches for lower states under strain of the perfect supercell, in the DFT code (160 atoms): 53 s on one H100.", "HSE06 relaxations and searches for lower states under strain of the perfect supercell, in the DFT code, 4 runs (160 atoms): 56 to 116 s each on one H200.", "HSE06 relaxations and searches for lower states under strain, in the DFT code (161 atoms): 233 s on one H100.", "DD-r²SCAN relaxation and search for lower states of the perfect supercell, in the DFT code (160 atoms): 50 s on one H100.", "DD-r²SCAN relaxation and search for lower states, in the DFT code (161 atoms): 56 s on one H100.", "r²SCAN relaxation and search for lower states of the perfect supercell, in the DFT code (160 atoms): 91 s on 16 vCPUs (AMD EPYC).", "r²SCAN relaxation and search for lower states, in the DFT code (161 atoms): 215 s on 16 vCPUs (AMD EPYC 9755)."]}